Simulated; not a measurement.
{"formula": "Y5In3S", "space_group": "P6_3/mcm", "property": "plasma frequency and Fermi velocity", "method": {"name": "r²SCAN", "program": "The DFT code and BoltzTraP2 26.3.1", "known_error": "In our tests on 28 metals, its plasma frequencies missed the measured ones by 13% in the median and were mostly too high, most of all in the magnets Fe and FeSn, at 1.7 and 2.6 times the measured."}, "notes": ["BoltzTraP2 interpolated the bands from 297 irreducible k-points. The sums over the Fermi surface are at 300 K, without spin–orbit coupling. The plasma frequency is Drude's, unscreened. All electrons are taken to have one mean free path λ, which isn't calculated. Correlations that make electrons heavier are left out.", "These are the figures of the magnetic order that is given, and can change much with that order."], "caution": "The crystal's structure or ground state is in some doubt; see the notes after the results.", "values": {"plasma_frequency_eV": 1.86, "rms_fermi_velocity_1e5_m_per_s": 2.37, "resistivity_times_mean_free_path_1e-16_ohm_m2": 36.8, "lowest_plasma_frequency_eV": 1.58, "highest_plasma_frequency_eV": 2.34, "resistivity_times_mean_free_path_along_best_axis_1e-16_ohm_m2": 23.6, "resistivity_times_mean_free_path_along_worst_axis_1e-16_ohm_m2": 51.1, "spin_polarisation_of_current_percent": -16}, "structure": {"cell": {"a": 9.137, "c": 6.677}, "sites": [["Y", "4d", "1/3", "2/3", 0], ["Y", "6g", 0.2421, 0, 0.25], ["In", "6g", 0.5955, 0, 0.25], ["S", "2b", 0, 0, 0]], "relaxed_in": "r²SCAN", "starting_structure": "a guess, made by putting other elements into another crystal's structure, and relaxing or resizing it with learned potentials"}, "ground_state": {"method": "r²SCAN", "program": "dft", "energy_above_hull_meV_per_atom": 0, "magnetic_order": "ferromagnetic", "kind_of_order_is_decided_in_this_method": false}, "notes_on_the_results": {"notes": ["The plasma frequency is 1.58 eV in the ab plane and 2.34 along c, with a root mean square of 1.86.", "The resistivity times λ is 51.1 × 10⁻¹⁶ Ω m² in the ab plane and 23.6 along c, with a harmonic mean of 36.8.", "The mean plasma frequency is 1.21 eV for the majority spin and 1.42 eV for the minority spin, which add in squares. In these sums the two spins have 0.22 and 0.41 states per eV and atom, with root-mean-square velocities of 2.58 and 2.24 × 10⁵ m/s. With one relaxation time, the current's spin polarisation is 16%, in favour of the minority spin.", "The remaining notes are on the crystal's structure and ground state.", "The magnetic order is undecided, since the lowest states are too close to rank with confidence. DFT often gives a metal weak moments that the real one lacks, so this one's may not be real."]}, "run_times": {"this_property": ["r²SCAN single point with band energies, 7 runs (18 atoms, 288 k-points, spin-polarised): from 46 s (bands at 20 k-points) to 2.1 min (bands at 320 k-points) on 16 vCPUs (AMD EPYC), summing to 9.9 min.", "BoltzTraP2, band interpolation and Boltzmann transport, 4 runs (18 atoms): from 4 s (23 bands, 20 irreducible k-points) to 7 s (24 bands, 297 irreducible k-points) on 4 vCPUs (AMD EPYC), summing to 20 s.", "Together these used 2.7 vCPU-hours."]}}